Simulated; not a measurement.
{"film": "amorphous In–Sn–Zn oxide (In:Sn:Zn = 3:1:2)", "defect": "an oxygen vacancy", "series": "Oxygen vacancies in amorphous In–Sn–Zn oxide (In:Sn:Zn = 3:1:2), from site to site", "method": "Plane-wave PAW DFT in our DFT code, at the one k-point (¼, ¼, ¼) and at the film's own fixed lattice. r²SCAN found the structures, with the middle of a smooth cutoff at 330 eV in the searches and then at 540 eV. HSE06, DD-PBE0 and HISS are single points at those structures, at 510 eV. DD-PBE0 has 1/ε∞ = 0.251 of exact exchange, by the film's calculated ε∞, and HISS is a double range-separated hybrid. An even number of electrons was relaxed without spin, and then tested for a lower magnetic state in r²SCAN, but in the hybrids only at saddles with a narrow gap. \"HSE06, relaxed\" is no single point, but has each structure converged again in HSE06. At each charge DFT relaxed starting structures about the site, and for a full shell that stayed there a learned potential proposed more. The lowest form at the site was taken, which needn't be the lowest in the cell. Where hops were searched, it then settled, step by step, into any lower minimum that it reaches with its electrons kept, either over less than 0.2 eV or, if that minimum is no hop away, by a way no higher than its lowest hop. Values are for the settled form unless they say otherwise. A vacancy lies at that O site of the perfect film which is left over when all O are matched to those by the least movement, so it can move while trapped electrons stay on some of the same metals. An ionised one often settles at another site, and its main level then includes that move. Annealing, which wasn't done, would let an ionised one find lower sites and the glass close up further about it, and so raise its levels. Where no other start held two electrons, some moved metals or an O by 1 to 3 Å to make room for them, and how fast such a form arises is unknown. A hop moves an O or H by over 1.5 Å to another site, or changes what an H is bonded to. It keeps any trapped electrons at every minimum and saddle on its way, and in r²SCAN has a barrier back of at least 0.15 eV. Its barrier is r²SCAN's highest saddle over the start, with no zero-point energy or correction for images. Where it has several, those within 0.1 eV of that one were tested too, and some lower ones, as where its prefactor is large. Its rate adds the waiting time over any of them that lengthens the wait by a quarter or more in some method. An untested one may still be the slowest. A rate is along that one way, and counts no time in any minimum but the start. A hop's end may fall further. A single hop may be undone, so these aren't the activation energies of diffusion. Climbing-image nudged elastic bands (NEBs) ran towards the likeliest neighbouring minima. A saddle was sought at each hump, and any that converged was relaxed down both sides, until saddles, or NEBs with no hump, joined the two ends, or a few rounds had run. The lowest hops found are given, with each sort of end in turn. Rates are from harmonic transition-state theory with quantum modes and no thermal expansion, times Skodje and Truhlar's tunnelling factor for a parabolic barrier. A prefactor is one saddle's rate divided by exp(−barrier/kT), so it includes the zero-point energy, which the barrier leaves out. Every method's rate has r²SCAN's prefactor, in which any other mode within 15 cm⁻¹ of zero counts as 15. The modes are the whole cell's, at the lower cutoff. Structures and charges are r²SCAN's. A metal counts as bonded to O and to H within 2.65 and 2.45 Å for In, 2.6 and 2.35 Å for Sn and 2.5 and 2.25 Å for Zn. A bond to O is broken or made if it passes that by 0.15 Å on both sides. Coordinates are in Å from the O, the vacant site, the H or the middle of two H.", "film's_making": "The film is modelled by 6 cubic and periodic cells of 145 atoms, with no surface and no hydrogen of their own. They're fully oxidised (In at +3, Sn at +4, Zn at +2), so no cation dopes them, and they have no carriers. A learned potential cooled each from a melt, at 30 K/ps from 1,900 to 700 K, at no pressure. Its cations began mixed at random, and cells so small can't show whether they would separate. r²SCAN relaxed the cells to zero pressure, though a cube keeps a shear stress, mostly of 1 to 2 GPa, and aged them: it put a vacancy (neutral, and +2) or a proton at each O, or a hydride beside each metal atom, relaxed, undid that and relaxed again, and kept forms that were over 0.04 eV lower with no O–O or metal–metal bond. A wider search can still find lower ones. A sputtered or ALD film isn't made so, and its structure may differ.", "known_errors": "A random sample of defects was repeated, across some tens of amorphous oxides of In or Sn with various other cations. At the same structures, 55 r²SCAN barriers differed in VASP by 0.04 eV (root mean square; 5% of their mean). Against the RPA at the same structures, 227 barriers differed by 14% of their mean in r²SCAN, 8% in HSE06, 7% in DD-PBE0 and 18% in HISS (root mean squares). On average r²SCAN's were 7% lower, and HISS's 7% higher. The following tests are of the same methods in amorphous In–Ga–Zn oxides, and not in this film. At 34 sites r²SCAN's search was repeated with twice the effort and another seed. Of their 50 lowest barriers, 37 stayed within 0.05 eV. The rest moved by a median of 24%, and three several-fold, mostly as the defect began in another form. At the full cutoff and with opposite finite differences, 12 hops' r²SCAN prefactors moved by 0.08 of a decade (root mean square; 20%), but the harmonic approximation itself wasn't tested. Converged again in cells eight times as large, in r²SCAN at the lower cutoff, 61 barriers moved by 0.10 eV (root mean square; 12% of their mean), and most where the defect rearranges the film widely. Nine more had saddles whose filled level lay over r²SCAN's conduction edge or within 0.3 eV of it, and at least four of those ionised. Even with their electrons kept at the defect, the nine fell by 25% on average (17% in HSE06 at those structures), and two by over 75%. ", "lab_check": "Nothing that this method gives for defects in this film has been checked against measurements. Against six measured amorphous oxides with Sn or Mg, HSE06's gaps were on average 31% too narrow, and HISS's and DD-PBE0's 12 and 15% off (root mean squares). What follows is of the same method in oxides of In, Ga and Zn alone. We found no measured barrier or rate that is known to be this defect's, so these values are unchecked. Models of films' anneals and transistors' drift that were built on like calculations have missed their tests against measurements.", "cell": {"atoms": "In30 Sn10 Zn20 O85", "side_Å": 12.25, "film's_density_g/cm³": 6.55}, "site": "cell 4, site 110 (In4), an O that was chosen at random, apart from its cell's others", "charges": [{"charge": "+2", "start": {"vacant_O_site_in_the_perfect_film,_which_isn't_the_chosen_one": {"its_metals_(and_how_many_O_each_has)": "Zn at 1.98 Å (5 O), Zn at 2.09 Å (4 O), In at 2.22 Å (5 O), In at 2.26 Å (6 O)", "Bader_charge_e": -1.27, "electron's_potential_energy_over_the_mean_at_O_eV": 0.39}}, "search": "11 relaxations at neighbouring places, 15 NEBs and 14 saddles", "hops": [{"hop": "the vacancy moves", "saddles_on_the_way": 2, "film's_change": {"furthest_move": "O by 1.61 Å", "move_over_0.5_Å": "4 O and 1 Zn", "bonds_broken": "3 In–O and 2 Zn–O", "bonds_made": "4 In–O and 2 Zn–O"}, "saddle": {"its_unstable_mode_moves_most": "O", "moving_O's_metals": "Zn at 2.02 Å (5 O), In at 2.11 Å (5 O), In at 2.20 Å (5 O)", "atoms_within_3.5_Å_of_the_moving_O_xyz": "O 0.00 0.00 0.00; Zn 1.46 -1.10 0.87; In 0.33 1.71 -1.19; In -1.71 -1.11 0.84; In 0.04 -1.65 -2.20; O 1.53 -2.22 -0.75; O -0.20 -2.00 1.99; O 0.09 2.83 0.57; O -1.55 -2.34 -0.85; O 0.44 0.44 -2.94; Zn -2.58 1.16 -1.05; O -2.80 0.78 0.84; O 2.88 0.75 1.20; In 1.42 2.06 2.08", "imaginary_wavenumber_cm⁻¹": 82}, "end": {"metals_about_the_emptied_site": "In3Zn"}, "end_over_the_start_eV": {"r²SCAN": 0.91, "HSE06": 1.06, "DD-PBE0": 1.07, "HISS": 1.37, "HSE06, relaxed": 1.08}, "barrier_eV": {"r²SCAN": 1.07, "HSE06": 1.21, "DD-PBE0": 1.22, "HISS": 1.51, "HSE06, relaxed": 1.22}, "barrier's_range_across_methods": {"eV": 0.44, "percent_of_their_mean": 35}, "zero-point_change_eV": -0.07, "rates": {"100 °C": {"prefactor_THz": 20.0, "log10_of_the_rate_per_second": {"r²SCAN": -1.1, "HSE06": -3.0, "DD-PBE0": -3.1, "HISS": -7.1, "HSE06, relaxed": -3.2}, "range_in_decades": 5.9}, "250 °C": {"prefactor_THz": 15.0, "log10_of_the_rate_per_second": {"r²SCAN": 2.9, "HSE06": 1.5, "DD-PBE0": 1.5, "HISS": -1.3, "HSE06, relaxed": 1.4}, "range_in_decades": 4.2}, "400 °C": {"prefactor_THz": 13.0, "log10_of_the_rate_per_second": {"r²SCAN": 5.1, "HSE06": 4.1, "DD-PBE0": 4.0, "HISS": 1.8, "HSE06, relaxed": 4.0}, "range_in_decades": 3.3}}}, {"hop": "the vacancy moves", "saddles_on_the_way": 2, "film's_change": {"furthest_move": "O by 2.50 Å", "move_over_0.5_Å": "3 O, 2 In and 1 Zn", "bonds_broken": "2 In–O and 2 Zn–O", "bonds_made": "3 In–O and 3 Zn–O"}, "saddle": {"its_unstable_mode_moves_most": "O", "moving_O's_metals": "In at 1.99 Å (5 O), In at 2.01 Å (5 O), In at 2.15 Å (5 O)", "atoms_within_3.5_Å_of_the_moving_O_xyz": "O 0.00 0.00 0.00; In -1.15 -0.01 -1.62; In 0.10 0.27 1.99; In 2.04 -0.14 -0.67; O 1.85 -1.08 1.28; O 0.74 0.93 -2.32; Zn 0.53 -2.61 0.70; O -2.76 -0.76 -0.24; O 0.66 2.30 2.03; O -1.96 0.81 2.52; O 1.91 -1.68 -2.16; O -1.30 -2.79 1.51", "imaginary_wavenumber_cm⁻¹": 111}, "end": {"metals_about_the_emptied_site": "In3"}, "end_over_the_start_eV": {"r²SCAN": 0.12, "HSE06": 0.22, "DD-PBE0": 0.22, "HISS": 0.44, "HSE06, relaxed": 0.21}, "barrier_eV": {"r²SCAN": 1.18, "HSE06": 1.16, "DD-PBE0": 1.17, "HISS": 1.28, "HSE06, relaxed": 1.17}, "barrier's_range_across_methods": {"eV": 0.12, "percent_of_their_mean": 10}, "zero-point_change_eV": -0.02, "other_saddles_that_slow_it": [{"over_r²SCAN's_highest_eV": {"r²SCAN": -0.09, "HSE06": -0.06, "DD-PBE0": -0.06, "HISS": -0.02}, "imaginary_wavenumber_cm⁻¹": 102, "zero-point_change_eV": -0.02, "prefactor_THz": {"100 °C": 4.7, "250 °C": 4.4, "400 °C": 4.3}}], "rates": {"100 °C": {"prefactor_THz": 7.1, "log10_of_the_rate_per_second": {"r²SCAN": -3.2, "HSE06": -3.0, "DD-PBE0": -3.1, "HISS": -4.7, "HSE06, relaxed": -3.0}, "range_in_decades": 1.8}, "250 °C": {"prefactor_THz": 6.8, "log10_of_the_rate_per_second": {"r²SCAN": 1.4, "HSE06": 1.5, "DD-PBE0": 1.4, "HISS": 0.2, "HSE06, relaxed": 1.4}, "range_in_decades": 1.3}, "400 °C": {"prefactor_THz": 6.7, "log10_of_the_rate_per_second": {"r²SCAN": 3.9, "HSE06": 3.9, "DD-PBE0": 3.9, "HISS": 2.9, "HSE06, relaxed": 3.9}, "range_in_decades": 1.0}}, "notes": ["Its rates count the other saddle given too, while the barrier and the prefactor beside them are those of r²SCAN's highest alone. A height over it is from single points at both saddles, as the search left them, with spin tested only at a narrow gap. Relaxed HSE06 takes HSE06's."]}, {"hop": "the vacancy moves", "saddles_on_the_way": 1, "film's_change": {"furthest_move": "O by 2.96 Å", "move_over_0.5_Å": "2 O and 2 Zn", "bonds_broken": "3 In–O and 1 Zn–O", "bonds_made": "3 In–O and 1 Zn–O"}, "saddle": {"its_unstable_mode_moves_most": "O", "moving_O's_metals": "Zn at 1.84 Å (3 O), Zn at 1.88 Å (3 O), In at 2.46 Å (6 O), In at 2.62 Å (6 O)", "atoms_within_3.5_Å_of_the_moving_O_xyz": "O 0.00 0.00 0.00; Zn 1.13 1.46 -0.05; Zn 0.64 -1.60 -0.75; In -1.34 -0.17 2.05; In -2.10 1.04 -1.17; O -2.58 -0.42 0.36; O -0.78 1.81 1.76; O -0.97 -2.68 -0.65; O -1.41 -0.23 -2.77; O 3.00 0.99 -0.44; O 2.46 -1.71 -1.33; O -1.17 2.95 -0.90", "imaginary_wavenumber_cm⁻¹": 106}, "end": {"metals_about_the_emptied_site": "In2Zn2"}, "end_over_the_start_eV": {"r²SCAN": 0.56, "HSE06": 0.61, "DD-PBE0": 0.61, "HISS": 0.7}, "barrier_eV": {"r²SCAN": 1.26, "HSE06": 1.3, "DD-PBE0": 1.3, "HISS": 1.38, "HSE06, relaxed": 1.28}, "barrier's_range_across_methods": {"eV": 0.12, "percent_of_their_mean": 9}, "zero-point_change_eV": -0.01, "rates": {"100 °C": {"prefactor_THz": 14.0, "log10_of_the_rate_per_second": {"r²SCAN": -3.9, "HSE06": -4.4, "DD-PBE0": -4.4, "HISS": -5.5, "HSE06, relaxed": -4.2}, "range_in_decades": 1.6}, "250 °C": {"prefactor_THz": 14.0, "log10_of_the_rate_per_second": {"r²SCAN": 1.0, "HSE06": 0.7, "DD-PBE0": 0.6, "HISS": -0.2, "HSE06, relaxed": 0.8}, "range_in_decades": 1.1}, "400 °C": {"prefactor_THz": 14.0, "log10_of_the_rate_per_second": {"r²SCAN": 3.7, "HSE06": 3.4, "DD-PBE0": 3.4, "HISS": 2.8, "HSE06, relaxed": 3.6}, "range_in_decades": 0.9}}, "notes": ["At the end, relaxing in HSE06 led to another structure, with a move of 0.7 Å, so that has no value."]}]}, {"charge": "0", "start": {"vacant_O_site_in_the_perfect_film": {"its_metals_(and_how_many_O_each_has)": "In at 2.14 Å (6 O), In at 2.21 Å (6 O), In at 2.36 Å (6 O), In at 2.53 Å (6 O)", "Bader_charge_e": -1.29, "electron's_potential_energy_over_the_mean_at_O_eV": 0.14}, "trapped_electrons": {"of_the_highest_filled_level": "In with 4 O has 25% (and gains 0.74 e), In with 5 O has 9% (and gains 0.28 e)", "closest_of_those_metals": "In–In at 3.21 Å, against 3.70 in the perfect film"}}, "search": "13 relaxations at neighbouring places, 8 NEBs and 8 saddles", "ionising": "It can give electrons to the conduction band. In r²SCAN the lowest such way found has its top 0.02 eV over the start. That is only an upper bound, and has no rate, since the band lies well over its true edge at this k-point.", "hops": "None with a converged saddle and its electrons trapped all the way was found within about 3.5 eV, which doesn't show that there is none.", "notes": ["The search went on past any minimum in which its electrons stayed on the same two metals, or in the same lone pair of a Sn, Sb or Ge, and counted that as its own site."]}], "note_on_the_runs": "A run of rough relaxations has up to four, with the time of all and the steps of the longest.", "run_times": ["rough r²SCAN relaxations of a search, in our DFT code, 7 runs (144 atoms): 35 to 487 s each on 4 vCPUs (AMD EPYC).", "rough r²SCAN bands, with their saddles and descents, in our DFT code, 23 runs (144 atoms): 191 to 3,237 s each on 4 vCPUs (AMD EPYC, Intel Xeon).", "r²SCAN saddle search and single point, in our DFT code, 4 runs (144 atoms): 321 to 575 s each on 8 vCPUs (AMD EPYC, Intel Xeon).", "single points in HSE06, DD-PBE0, HISS, with the search for lower states, in our DFT code, 6 runs (144 atoms): 34 to 52 s each on one H100.", "HSE06 saddle search and single point, in our DFT code, 3 runs (144 atoms): 27 to 37 s each on one H100.", "r²SCAN relaxation and single point, in our DFT code, 3 runs (144 atoms): 125 to 168 s each on 8 vCPUs (AMD EPYC).", "HSE06 relaxation and single point, in our DFT code, 3 runs (144 atoms): 21 to 26 s each on one H100.", "the whole cell's rough r²SCAN force constants, by finite differences, in our DFT code, 5 runs (144 atoms): 128 to 200 s each on one H100.", "single points in r²SCAN, HSE06, DD-PBE0, HISS, with the search for lower states, in our DFT code, 2 runs (144 atoms): 38 to 53 s each on one H100."]}